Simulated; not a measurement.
{"formula": "Na5Os3O12", "space_group": "P31m", "property": "a calculation that gave no result", "of": {"calculation": "magnetocrystalline anisotropy", "settings": {"functional": "r2SCAN", "self-consistent": false}}, "method": {"name": "magnetocrystalline anisotropy, for the crystal as relaxed in r²SCAN", "program": "dft"}, "notes": ["The remaining notes are on the crystal's structure and ground state.", "Without a U, r²SCAN can turn an insulating oxide or halide with moments into a metal.", "r²SCAN can give a metal moments that are too large, or that the real one lacks, and can choose the wrong order."], "caution": "The crystal's structure or ground state is in some doubt; see the notes after the results.", "structure": {"cell": {"a": 9.439, "c": 3.187}, "sites": [["Na", "2b", "1/3", "2/3", 0], ["Na", "3c", 0.285, 0, 0.0043], ["Os", "3c", 0.6631, 0, 0.5763], ["O", "3c", 0.5331, 0, 0.0268], ["O", "3c", 0.7934, 0, 0.0275], ["O", "6d", 0.2142, 0.7749, 0.485]], "relaxed_in": "r²SCAN", "starting_structure": "a guess, made by putting other elements into another crystal's structure, and relaxing or resizing it with learned potentials"}, "ground_state": {"method": "r²SCAN", "program": "dft", "energy_above_hull_meV_per_atom": 16, "magnetic_order": "ferromagnetic", "kind_of_order_is_decided_in_this_method": false}, "notes_on_the_results": {"notes": ["The anisotropy is not settled, since the spins' response to spin–orbit coupling could not be solved.", "The remaining notes are on the crystal's structure and ground state.", "The magnetic order is undecided, since a rougher run with opposed spins, which are slight within the atomic spheres, ended near or below parallel spins and wasn't followed up."]}, "run_times": {"this_calculation": ["r²SCAN single point with force-theorem magnetic anisotropy, stopped by an error (20 atoms, 192 k-points, spin-polarised): 2.2 min on 16 vCPUs (Intel Xeon)."]}}